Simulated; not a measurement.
{"formula": "HfMn4In", "space_group": "F-43m", "property": "altermagnetism and spin splitting", "method": {"name": "r²SCAN", "program": "dft", "known_error": "Its classing of a given order agreed with a second analysis for all 137 antiferromagnets in our tests, so it is as sure as the calculated order and structure."}, "notes": ["The values leave out spin–orbit coupling.", "The remaining notes are on the crystal's structure and ground state.", "r²SCAN can give a metal moments that are too large, or that the real one lacks, and can choose the wrong order.", "r²SCAN's large moments on Mn made several metals' volumes over 5% too large in our tests."], "caution": "The crystal's structure or ground state is in some doubt; see the notes after the results.", "values": {"is_altermagnet": false, "largest_spin_moment_within_a_sphere_μB": 3.27, "best_other_order_less_best_altermagnet_meV_per_magnetic_atom": -127}, "structure": {"cell": {"a": 7.279}, "sites": [["Hf", "4a", 0, 0, 0], ["Mn", "16e", 0.6245, 0.6245, 0.6245], ["In", "4c", 0.25, 0.25, 0.25]], "relaxed_in": "r²SCAN", "starting_structure": "a guess, made by putting other elements into a known structure and scaling its cell"}, "ground_state": {"method": "r²SCAN", "program": "dft", "energy_above_hull_meV_per_atom": 29, "magnetic_order": "antiferromagnetic"}, "notes_on_the_results": {"notes": ["In the calculated order, spins are opposed in 2/3 of the Mn–Mn pairs at 2.56 Å and in none at 2.58 Å. The real crystal's pattern can be another.", "It isn't an altermagnet, since a translation takes one spin's atoms to the other's, which makes the two spins' bands the same at every k-point. Of the orders that were searched, the best altermagnet lies 127 meV per Mn higher. That compares the best order of each sort on the structure and k-points of the search's rougher runs, and so leaves out what each gains by relaxing.", "The remaining notes are on the crystal's structure and ground state.", "In its magnetic order, a distortion strains the crystal by up to 0.6% and shifts atoms by up to 0.03 Å, which is averaged out in the structure that is given."]}}